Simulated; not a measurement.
{"step": "MoH(CO)2* → Mo(CO)2* + H*", "face": "Mo(110)", "method": "r²SCAN+rVV10 single points in two plane-wave PAW programs, our DFT code and VASP 6.6.1 (at 600 eV, mostly on its GW or hard potentials, with real-space projectors and from a rough start in RPBE), on a saddle and the minima on its two sides, as rev-vdW-DF2 made them from a learned potential's path. They share the slab of 64 atoms, the k-mesh and the smearing. Both values are without spin, so that they can be compared. rev-vdW-DF2 found no moment at the saddle, though r²SCAN may have a lower, magnetic state. The minima needn't be the lowest states of the reactants and products, and a star marks what is adsorbed. This tests the programs, and says nothing of the functional's own error.", "bonded": {"before": "Mo to 4 Mo; C to 3 Mo (×2); O to 1 Mo; H to 2 Mo", "top": "Mo to 4 Mo; C to 3 Mo (×2); O to 2 Mo; H to 2 Mo", "after": "Mo to 4 Mo; C to 3 Mo (×2); O to 2 Mo; H to 3 Mo"}, "top_above_the_minimum_before_it_eV": {"our DFT code": 0.176, "VASP": 0.177, "difference": "0.001 eV, 0.6% of their mean size"}, "top_above_the_minimum_after_it_eV": {"our DFT code": 0.237, "VASP": 0.237, "difference": "0.000 eV, 0.0% of their mean size"}, "run_times": ["r²SCAN+rVV10 single point on a slab in our DFT code, with a search for lower electronic states, 3 runs (70 atoms): 123 to 211 s each on 16 vCPUs (AMD EPYC)."]}